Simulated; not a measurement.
{"formula": "Fr3MnH6", "space_group": "Fm-3m", "property": "relaxed structure and formation energy", "method": {"name": "r²SCAN", "program": "dft", "known_error": "On magnetic metals in our tests, it missed measured formation enthalpies by 0.08 eV per atom and volumes by 2% on average."}, "notes": ["DFT took every step of the relaxation. No distortion of lower symmetry was looked for, except any that an order of spins or orbitals brings, so the crystal may be unstable against one.", "The values with spin–orbit coupling rest on a further run, with no atom moved and the spins started along c. All the others leave it out.", "The hull is built from a list of measured and predicted phases of these elements, in the same method. Most of those were relaxed by a learned potential and then loosely by DFT, which in a few left the potential's cell as it was.", "The states at the Fermi level are averaged over about 0.1 eV.", "The formation energy leaves out zero-point energy, which matters with so much hydrogen.", "A label such as Fr1 counts that element's sites, in the structure's order.", "Our list of phases has no other structure of this formula, so none was compared.", "Nearly all the compounds of Fr from which the hull is built are copies of like elements' compounds, so a missing competing phase is likelier than usual.", "Francium has no stable isotope, so this crystal is radioactive.", "r²SCAN can give a metal moments that are too large, or that the real one lacks, and can choose the wrong order."], "values": {"formation_energy_eV_per_atom": -0.145, "energy_above_hull_meV_per_atom": 46, "band_gap_eV": 0.0, "states_at_fermi_level_per_eV_per_atom": 0.21, "unenhanced_sommerfeld_coefficient_mJ_per_K2_per_mol_of_atoms": 0.49, "density_g_per_cm3": 5.71, "volume_Å3_per_atom": 21.22, "magnetic_order": "ferromagnetic", "kind_of_order_is_decided_in_this_method": true, "net_moment_μB_per_formula_unit": 4.0, "formation_energy_with_spin_orbit_eV_per_atom": -0.148, "band_gap_with_spin_orbit_eV": 0.0, "states_at_fermi_level_with_spin_orbit_per_eV_per_atom": 0.21, "dimensions_of_bonding": 3, "is_polar": false, "nearest_neighbours_Å": {"Mn–H": 1.76, "Fr–H": 2.97}, "neighbours": {"Fr1": "6 H at 2.97 Å [FrH₆ octahedron]", "Fr2": "12 H at 3.40 Å", "Mn": "6 H at 1.76 Å [MnH₆ octahedron]", "H": "1 Mn at 1.76 Å and 5 Fr (1 at 2.97 and 4 at 3.40 Å)"}, "lowest_mixture_of_other_formulas": [{"formula": "Fr2MnH6", "space_group": "P6_3mc", "share_of_atoms": 0.45, "formation_energy_eV_per_atom": -0.173, "structure_is_by_analogy": true}, {"formula": "Fr3MnH5", "space_group": "I4/mcm", "share_of_atoms": 0.45, "formation_energy_eV_per_atom": -0.208, "structure_is_by_analogy": true}, {"formula": "FrH", "space_group": "Fm-3m", "share_of_atoms": 0.1, "formation_energy_eV_per_atom": -0.188, "structure_is_by_analogy": true}], "energy_above_that_mixture_meV_per_atom": 46}, "structure": {"cell": {"a": 9.469}, "sites": [["Fr", "4a", 0, 0, 0], ["Fr", "8c", 0.25, 0.25, 0.25], ["Mn", "4b", 0.5, 0.5, 0.5], ["H", "24e", 0.3139, 0, 0]], "relaxed_in": "r²SCAN", "before_relaxation": {"source": "a guess, made by putting other elements into another crystal's structure, with its cell estimated from like compounds, by learned potentials and a fit to DFT's volumes", "space_group": "Fm-3m", "cell": {"a": 9.254}, "sites": [["Fr", "4a", 0, 0, 0], ["Fr", "8c", 0.25, 0.25, 0.25], ["Mn", "4b", 0.5, 0.5, 0.5], ["H", "24e", 0.3169, 0, 0]]}}, "notes_on_the_results": {"notes": ["The formation energy is relative to bcc Fr (a calculated form, as the solid has never been made), antiferromagnetic δ-Mn (lower in r²SCAN than its usual form) and H₂ molecules.", "The relaxed crystal is itself among the listed phases, one built by analogy with a form of Cs₃MnH₆.", "Its electrons could fill whole bands, but these overlap the next by at least 1.05 eV."]}, "run_times": {"relaxation_and_ground_state": ["r²SCAN single point, 7 runs (10 atoms): from 9 s (6×6×6 k-mesh, light settings) to 58 s (432 k-points, spin-polarised) on 4 vCPUs (Intel Xeon), summing to 3.1 min.", "r²SCAN single point, 8 runs (20 atoms, spin-polarised): from 8 s (108 k-points, light settings) to 37 s (216 k-points) on 16 vCPUs, summing to 2.4 min.", "r²SCAN relaxation, 5 runs (spin-polarised): from 14 s (10 atoms, 6×6×6 k-mesh, 4 steps) to 99 s (20 atoms, 216 k-points, 5 steps) on 16 vCPUs, summing to 3.6 min.", "r²SCAN single point with band energies (10 atoms, 432 k-points, bands at 45 k-points, spin-polarised): 13 s on 16 vCPUs (AMD EPYC).", "r²SCAN single point with band energies (10 atoms, 432 k-points, bands at 4 k-points, spin-polarised): 68 s on 4 vCPUs (Intel Xeon).", "r²SCAN single point with density of states (10 atoms, 5×5×5 k-mesh, 10×10×10 k-mesh for the density of states, spin-polarised): 16 s on 16 vCPUs (Intel Xeon).", "r²SCAN+SOC single point with density of states (10 atoms, 5×5×5 k-mesh, 10×10×10 k-mesh for the density of states): 1.9 min on 16 vCPUs (Intel Xeon).", "Together these used 2.5 vCPU-hours."]}}